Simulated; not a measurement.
{"material": "F-43m ZnTe(110) on Fm-3m CaO(100)", "family": "junctions of semiconductors and insulators", "design": {"substrate": "CaO", "film": "ZnTe", "fit": 1}, "method": "One abrupt interface between two stoichiometric slabs in vacuum, at 0 K, with the film strained to the substrate. Indices are on the axes of each space group's standard setting. Each crystal was relaxed beforehand in r²SCAN+rVV10 in VASP. The learned potential PET-MAD ranked its faces and endings, and with D3 chose the arrangement, and but for magnetic metals and some other magnets set the film's thinning and inner displacements and each slab's far face, which DFT holds as they are. r²SCAN+rVV10 in our DFT code (PAW, 480 eV, dipole correction) relaxed up to 6 Å on each side of the interface, and the same atoms of each slab alone, for up to three pairs of endings. The values are those of the pair with the highest work of separation less the cost of its two cuts, which is the potential's less what the bare slabs gain in DFT. Band edges are those of the unstrained bulk crystals in HSE06, plus any spin–orbit shift from r²SCAN in VASP, lined up by the atoms' potentials in each slab's middle, and followed to the interface along any field there.", "check_against_measurements": {"summary": "The valence offsets were compared with published measurements on 103 pairs, whatever face was measured, and the conduction offsets on 40, many of them derived from measured gaps. They were 0.91 and 0.93 eV off (root mean square). Half of the valence offsets were within 0.38 eV, but 19 missed by over 1 eV, and the worst by 3.9 eV. Sorted afterwards, those with a face that is said to be made neutral by a partly filled plane, or with a warning of a field, did no better than predicting no change, and those with a gap of over 6 eV were about 1.2 eV off. The work and the dipole are unchecked. About a fifth of the library was added after this comparison: most of its magnets, ordered alloys and semimetals, every crystal of over 24 atoms, and those with Pr, Nd or a noble gas.", "properties": {"valence offset": {"bar": "missed, with a mean error in a change of 0.92 eV, against a bar of 0.35 and 1.76 for predicting no change", "least_change_taken_as_resolved": "0.95 eV"}, "conduction offset": {"bar": "missed, with a mean error in a change of 0.70 eV, against a bar of 0.35 and 1.42 for predicting no change", "least_change_taken_as_resolved": "0.95 eV"}}}, "known_limit": "Our DFT code often warns that a k-mesh, which is shifted off Γ, lacks the crystal's symmetry. For 107 bulk crystals with that warning, the HSE06 gaps were within 0.1 eV of VASP's. Its effect on the slabs is untested.", "warnings": ["Nothing tests how far the two crystals would react in time, or whether this interface could be grown. Other faces, endings or oxygen contents can give very different values."], "substrate": {"formula": "CaO", "space_group": "Fm-3m", "lattice_lengths_A": [4.793, 4.793, 4.793], "face": "(100)", "cells_in_the_ending": 1, "outer_planes_before_relaxing": "CaO, CaO at 2.4 Å", "on_the_relaxed_bare_face": "each element's outermost atom lies at a depth of 0.0 Å for Ca and 0.0 Å for O", "hse06_gap_eV": 5.31, "r2scan_rvv10_gap_without_spin_orbit_coupling_eV": 4.16, "spin_orbit_coupling_included": false, "bare_ionisation_energy_eV": 5.2, "bare_electron_affinity_eV": -0.12}, "film": {"formula": "ZnTe", "space_group": "F-43m", "lattice_lengths_A": [6.085, 6.085, 6.085], "face": "(110)", "cells_in_the_ending": 1, "outer_planes_before_relaxing": "ZnTe, ZnTe at 2.2 Å", "on_the_relaxed_bare_face": "each element's outermost atom lies at a depth of 0.0 Å for Te and 0.7 Å for Zn", "note": "The lattice lengths are the unstrained crystal's, and the bare levels the strained film's.", "hse06_gap_eV": 2.03, "r2scan_rvv10_gap_without_spin_orbit_coupling_eV": 1.83, "spin_orbit_coupling_included": true, "bare_ionisation_energy_eV": 5.36, "bare_electron_affinity_eV": 3.33}, "fit": "4 cells of ZnTe(110) on 9 of CaO(100), with [1-11] along [011], in 103.4 Å² and 216 atoms; the film is strained by +2.3% and −3.5% in the plane and +0.3% along its normal", "values": {"valence_offset_eV": 1.74, "conduction_offset_eV": -1.54, "work_of_separation_J_per_m2": 0.36, "shortest_distance_across_A": 1.98, "interface_dipole_eV": 1.91, "alignment": "straddling (type I), with the lower conduction edge in ZnTe and the higher valence edge in ZnTe"}, "standard_errors": {}, "definitions": {"valence_offset_eV": "The film's valence edge less the substrate's.", "conduction_offset_eV": "The film's conduction edge less the substrate's.", "work_of_separation_J_per_m2": "The energy to part the interface into two relaxed slabs, with the film still strained.", "shortest_distance_across_A": "The shortest distance between an atom of the substrate and one of the film.", "interface_dipole_eV": "How far joining raises the film's levels against the substrate's, from where a common vacuum level puts them."}, "search": ["the learned potential PET-MAD, with D3's dispersion, relaxed 32 placings, and has a work of separation of 0.43 J/m² for this one", "CaO ends, before relaxing and in one cell of its face, in CaO, CaO at 2.4 Å", "ZnTe ends, before relaxing and in one cell of its face, in ZnTe, ZnTe at 2.2 Å"], "other_endings": [], "bonding": "shortest distance across 1.98 Å (Zn–O, the film's atom first); contacts within 1.17 times their covalent radii and 0.7 Å of both atoms' shortest: Zn–O 1.9 per nm² at 1.98–2.00 Å, Te–Ca 6.8 per nm² at 3.22–3.65 Å", "structure": {"cell_A": [[-10.168, 0.0, 0.0], [-3.389, -10.168, 0.0], [0.0, 0.0, 50.4]], "symbols": "Ca O Ca O Ca O Ca O Ca O Ca O Ca O Ca O Ca O Ca O Ca O Ca O Ca O Ca O Ca O Ca O Ca O Ca O Ca O Ca O Ca O Ca O Ca O Ca O Ca O Ca O Ca O Ca O Ca O Ca O Ca O Ca O Ca O Ca O Ca O Ca O Ca O Ca O Ca O Ca O Ca O Ca O Ca O Ca O Ca O Ca O Ca O Ca O Ca O Ca O Ca O Ca O Ca O Ca O Ca O Ca O Ca O Ca O Ca O Ca O Ca O Ca O Ca O Ca O Ca O Ca O Ca O Ca O Ca O Ca O Ca O Ca O Zn Te Zn Te Zn Te Zn Te Zn Te Zn Te Zn Te Zn Te Zn Te Zn Te Zn Te Zn Te Zn Te Zn Te Zn Te Zn Te Zn Te Zn Te Zn Te Zn Te Zn Te Zn Te Zn Te Zn Te Zn Te Zn Te Zn Te Zn Te Zn Te Zn Te Zn Te Zn Te Zn Te Zn Te Zn Te Zn Te", "substrate_atoms": 144, "positions_from_the_learned_potential_A": [[-8.47, -5.09, 6.69], [-10.17, -6.78, 6.72], [-10.17, -6.78, 9.05], [-8.47, -5.08, 9.06], [-8.47, -5.08, 11.45], [-10.17, -6.78, 11.45], [-10.17, -6.78, 13.84], [-8.47, -5.08, 13.84], [-8.47, -5.08, 16.24], [-10.17, -6.78, 16.24], [-10.17, -6.78, 18.64], [-8.47, -5.08, 18.64], [-8.47, -5.08, 21.02], [-10.16, -6.76, 21.0], [-10.17, -6.77, 23.38], [-8.47, -5.04, 23.29], [-8.47, -1.7, 6.69], [-10.17, -3.39, 6.72], [-10.17, -3.39, 9.05], [-8.47, -1.69, 9.06], [-8.47, -1.69, 11.45], [-10.17, -3.39, 11.45], [-10.17, -3.39, 13.84], [-8.47, -1.69, 13.84], [-8.47, -1.69, 16.24], [-10.17, -3.39, 16.24], [-10.17, -3.39, 18.64], [-8.47, -1.69, 18.64], [-8.47, -1.7, 21.04], [-10.16, -3.4, 21.01], [-10.18, -3.38, 23.43], [-8.47, -1.71, 23.34], [-5.08, -5.09, 6.69], [-6.78, -6.78, 6.72], [-6.78, -6.78, 9.05], [-5.08, -5.08, 9.06], [-5.08, -5.08, 11.45], [-6.78, -6.78, 11.45], [-6.78, -6.78, 13.84], [-5.08, -5.08, 13.84], [-5.08, -5.08, 16.24], [-6.78, -6.78, 16.24], [-6.78, -6.78, 18.64], [-5.08, -5.08, 18.64], [-5.09, -5.09, 21.04], [-6.75, -6.82, 21.05], [-6.84, -6.72, 23.56], [-5.04, -5.12, 23.26], [-5.08, -1.7, 6.69], [-6.78, -3.39, 6.72], [-6.78, -3.39, 9.05], [-5.08, -1.69, 9.06], [-5.08, -1.69, 11.45], [-6.78, -3.39, 11.45], [-6.78, -3.39, 13.84], [-5.08, -1.69, 13.84], [-5.08, -1.69, 16.24], [-6.78, -3.39, 16.24], [-6.78, -3.39, 18.64], [-5.08, -1.69, 18.64], [-5.09, -1.69, 21.02], [-6.75, -3.35, 21.04], [-6.81, -3.41, 23.44], [-5.1, -1.63, 23.82], [-8.47, -8.48, 6.69], [-6.78, -0.0, 6.72], [-6.78, -0.0, 9.05], [-8.47, -8.47, 9.06], [-8.47, -8.47, 11.45], [-6.78, 0.0, 11.45], [-10.17, -10.17, 13.84], [-8.47, -8.47, 13.84], [-8.47, -8.47, 16.24], [-6.78, 0.0, 16.24], [-6.78, 0.0, 18.64], [-8.47, -8.47, 18.64], [-8.48, -8.47, 21.05], [-6.75, -0.03, 21.05], [-10.24, -10.08, 23.53], [-8.45, -8.5, 23.32], [-11.86, -5.09, 6.69], [-3.39, -6.78, 6.72], [-3.39, -6.78, 9.05], [-1.7, -5.08, 9.06], [-1.69, -5.08, 11.45], [-3.39, -6.78, 11.45], [-3.39, -6.78, 13.84], [-1.69, -5.08, 13.84], [-1.69, -5.08, 16.24], [-3.39, -6.78, 16.24], [-3.39, -6.78, 18.64], [-1.69, -5.08, 18.64], [-1.7, -5.08, 21.03], [-3.42, -6.81, 21.04], [-3.35, -6.76, 23.47], [-1.7, -5.09, 23.35], [-1.69, -1.7, 6.69], [-3.39, -3.39, 6.72], [-3.39, -3.39, 9.05], [-1.7, -1.69, 9.06], [-1.69, -1.69, 11.45], [-3.39, -3.39, 11.45], [-3.39, -3.39, 13.84], [-1.69, -1.69, 13.84], [-1.69, -1.69, 16.24], [-3.39, -3.39, 16.24], [-3.39, -3.39, 18.64], [-1.69, -1.69, 18.64], [-1.69, -1.7, 21.0], [-3.42, -3.36, 21.04], [-3.32, -3.44, 23.46], [-1.69, -1.67, 23.19], [-5.08, -8.48, 6.69], [-3.39, -0.0, 6.72], [-3.39, -0.0, 9.05], [-5.08, -8.47, 9.06], [-5.08, -8.47, 11.45], [-3.39, 0.0, 11.45], [-3.39, 0.0, 13.84], [-5.08, -8.47, 13.84], [-5.08, -8.47, 16.24], [-3.39, 0.0, 16.24], [-6.78, -10.17, 18.64], [-5.08, -8.47, 18.64], [-5.09, -8.47, 20.99], [-6.78, -10.15, 21.06], [-6.78, -10.16, 23.46], [-5.1, -8.52, 23.97], [-11.86, -8.48, 6.69], [-10.17, -0.0, 6.72], [-10.17, -0.0, 9.05], [-11.86, -8.47, 9.06], [-11.86, -8.47, 11.45], [-10.17, 0.0, 11.45], [-10.17, 0.0, 13.84], [-11.86, -8.47, 13.84], [-11.86, -8.47, 16.24], [-10.17, 0.0, 16.24], [-3.39, -10.17, 18.64], [-11.86, -8.47, 18.64], [-11.86, -8.47, 21.01], [-3.41, -10.13, 21.03], [-10.12, -0.08, 23.41], [-11.87, -8.42, 23.23], [-4.69, -1.92, 42.96], [-9.03, -6.73, 43.71], [-8.34, -7.86, 41.44], [-5.73, -0.23, 41.33], [-11.71, -6.61, 39.18], [-9.11, -6.6, 39.22], [-8.33, -7.87, 37.05], [-5.73, -0.23, 37.05], [-4.94, -1.52, 34.9], [-9.12, -6.59, 34.9], [-8.33, -7.87, 32.74], [-5.73, -0.23, 32.74], [-4.99, -1.47, 30.5], [-9.08, -6.64, 30.55], [-8.27, -8.05, 28.44], [-5.67, -0.37, 28.16], [-4.8, -1.78, 25.81], [-9.01, -6.59, 26.36], [-4.69, -9.55, 42.96], [-5.64, -4.18, 43.71], [-4.95, -5.32, 41.44], [-5.73, -7.86, 41.33], [-8.32, -4.07, 39.18], [-5.72, -4.06, 39.22], [-4.94, -5.33, 37.05], [-5.73, -7.86, 37.05], [-4.94, -9.14, 34.9], [-5.73, -4.05, 34.9], [-4.94, -5.33, 32.74], [-5.73, -7.86, 32.74], [-4.92, -9.11, 30.54], [-5.75, -4.03, 30.61], [-4.97, -5.43, 28.56], [-5.67, -7.94, 28.26], [-4.87, -9.03, 25.88], [-5.66, -4.24, 26.32], [-11.46, -7.0, 42.96], [-2.25, -1.64, 43.71], [-1.56, -2.77, 41.44], [-2.35, -5.31, 41.33], [-4.93, -1.53, 39.18], [-2.33, -1.52, 39.22], [-1.55, -2.79, 37.05], [-2.34, -5.32, 37.05], [-11.72, -6.6, 34.9], [-2.34, -1.5, 34.9], [-1.55, -2.79, 32.74], [-2.34, -5.32, 32.74], [-11.67, -6.59, 30.63], [-2.39, -1.43, 30.66], [-1.67, -2.63, 28.48], [-2.37, -5.21, 28.54], [-11.47, -6.88, 26.94], [-2.19, -1.54, 26.2], [-8.08, -4.46, 42.96], [-12.42, -9.27, 43.71], [-8.34, -0.23, 41.44], [-9.12, -2.77, 41.33], [-4.93, -9.16, 39.18], [-12.5, -9.14, 39.22], [-8.33, -0.25, 37.05], [-9.12, -2.77, 37.05], [-8.33, -4.06, 34.9], [-12.51, -9.13, 34.9], [-8.33, -0.25, 32.74], [-9.12, -2.77, 32.74], [-8.34, -4.1, 30.63], [-12.48, -9.1, 30.61], [-8.25, -0.21, 28.5], [-9.21, -2.67, 28.58], [-8.09, -4.3, 27.02], [-12.38, -9.18, 26.29]], "relaxed_positions_A": [[-8.47, -5.09, 6.69], [-10.17, -6.78, 6.72], [-10.17, -6.78, 9.05], [-8.47, -5.08, 9.06], [-8.47, -5.08, 11.45], [-10.17, -6.78, 11.45], [-10.17, -6.78, 13.84], [-8.47, -5.08, 13.84], [-8.47, -5.08, 16.24], [-10.17, -6.78, 16.24], [-10.17, -6.78, 18.64], [-8.47, -5.08, 18.64], [-8.47, -5.08, 21.02], [-10.16, -6.76, 21.01], [-10.17, -6.77, 23.38], [-8.46, -5.04, 23.3], [-8.47, -1.7, 6.69], [-10.17, -3.39, 6.72], [-10.17, -3.39, 9.05], [-8.47, -1.69, 9.06], [-8.47, -1.69, 11.45], [-10.17, -3.39, 11.45], [-10.17, -3.39, 13.84], [-8.47, -1.69, 13.84], [-8.47, -1.69, 16.24], [-10.17, -3.39, 16.24], [-10.17, -3.39, 18.64], [-8.47, -1.69, 18.64], [-8.47, -1.7, 21.03], [-10.16, -3.4, 21.02], [-10.18, -3.38, 23.42], [-8.47, -1.71, 23.33], [-5.08, -5.09, 6.69], [-6.78, -6.78, 6.72], [-6.78, -6.78, 9.05], [-5.08, -5.08, 9.06], [-5.08, -5.08, 11.45], [-6.78, -6.78, 11.45], [-6.78, -6.78, 13.84], [-5.08, -5.08, 13.84], [-5.08, -5.08, 16.24], [-6.78, -6.78, 16.24], [-6.78, -6.78, 18.64], [-5.08, -5.08, 18.64], [-5.09, -5.09, 21.03], [-6.75, -6.81, 21.06], [-6.83, -6.71, 23.55], [-5.04, -5.12, 23.26], [-5.08, -1.7, 6.69], [-6.78, -3.39, 6.72], [-6.78, -3.39, 9.05], [-5.08, -1.69, 9.06], [-5.08, -1.69, 11.45], [-6.78, -3.39, 11.45], [-6.78, -3.39, 13.84], [-5.08, -1.69, 13.84], [-5.08, -1.69, 16.24], [-6.78, -3.39, 16.24], [-6.78, -3.39, 18.64], [-5.08, -1.69, 18.64], [-5.09, -1.69, 21.0], [-6.75, -3.35, 21.04], [-6.82, -3.41, 23.43], [-5.1, -1.63, 23.85], [-8.47, -8.48, 6.69], [-6.78, -0.0, 6.72], [-6.78, -0.0, 9.05], [-8.47, -8.47, 9.06], [-8.47, -8.47, 11.45], [-6.78, 0.0, 11.45], [-10.17, -10.17, 13.84], [-8.47, -8.47, 13.84], [-8.47, -8.47, 16.24], [-6.78, 0.0, 16.24], [-6.78, 0.0, 18.64], [-8.47, -8.47, 18.64], [-8.47, -8.47, 21.05], [-6.75, -0.03, 21.06], [-10.24, -10.08, 23.51], [-8.46, -8.5, 23.32], [-11.86, -5.09, 6.69], [-3.39, -6.78, 6.72], [-3.39, -6.78, 9.05], [-1.7, -5.08, 9.06], [-1.69, -5.08, 11.45], [-3.39, -6.78, 11.45], [-3.39, -6.78, 13.84], [-1.69, -5.08, 13.84], [-1.69, -5.08, 16.24], [-3.39, -6.78, 16.24], [-3.39, -6.78, 18.64], [-1.69, -5.08, 18.64], [-1.69, -5.08, 21.02], [-3.42, -6.81, 21.04], [-3.35, -6.76, 23.45], [-1.7, -5.09, 23.35], [-1.69, -1.7, 6.69], [-3.39, -3.39, 6.72], [-3.39, -3.39, 9.05], [-1.7, -1.69, 9.06], [-1.69, -1.69, 11.45], [-3.39, -3.39, 11.45], [-3.39, -3.39, 13.84], [-1.69, -1.69, 13.84], [-1.69, -1.69, 16.24], [-3.39, -3.39, 16.24], [-3.39, -3.39, 18.64], [-1.69, -1.69, 18.64], [-1.69, -1.7, 20.99], [-3.42, -3.37, 21.04], [-3.32, -3.44, 23.45], [-1.69, -1.68, 23.19], [-5.08, -8.48, 6.69], [-3.39, -0.0, 6.72], [-3.39, -0.0, 9.05], [-5.08, -8.47, 9.06], [-5.08, -8.47, 11.45], [-3.39, 0.0, 11.45], [-3.39, 0.0, 13.84], [-5.08, -8.47, 13.84], [-5.08, -8.47, 16.24], [-3.39, 0.0, 16.24], [-6.78, -10.17, 18.64], [-5.08, -8.47, 18.64], [-5.09, -8.47, 20.97], [-6.78, -10.15, 21.06], [-6.79, -10.16, 23.46], [-5.11, -8.52, 24.0], [-11.86, -8.48, 6.69], [-10.17, -0.0, 6.72], [-10.17, -0.0, 9.05], [-11.86, -8.47, 9.06], [-11.86, -8.47, 11.45], [-10.17, 0.0, 11.45], [-10.17, 0.0, 13.84], [-11.86, -8.47, 13.84], [-11.86, -8.47, 16.24], [-10.17, 0.0, 16.24], [-3.39, -10.17, 18.64], [-11.86, -8.47, 18.64], [-11.86, -8.47, 21.01], [-3.41, -10.13, 21.03], [-10.12, -0.08, 23.41], [-11.87, -8.43, 23.24], [-4.68, -1.93, 43.02], [-9.03, -6.74, 43.77], [-8.34, -7.87, 41.5], [-5.73, -0.24, 41.38], [-11.71, -6.62, 39.23], [-9.11, -6.61, 39.28], [-8.33, -7.88, 37.11], [-5.73, -0.24, 37.11], [-4.94, -1.53, 34.95], [-9.12, -6.6, 34.95], [-8.33, -7.88, 32.79], [-5.73, -0.24, 32.79], [-5.0, -1.48, 30.53], [-9.07, -6.65, 30.61], [-8.28, -8.05, 28.48], [-5.67, -0.37, 28.21], [-4.8, -1.81, 25.82], [-9.03, -6.61, 26.39], [-4.68, -9.56, 43.02], [-5.64, -4.19, 43.77], [-4.95, -5.33, 41.5], [-5.73, -7.86, 41.38], [-8.32, -4.08, 39.23], [-5.72, -4.07, 39.28], [-4.94, -5.34, 37.11], [-5.73, -7.87, 37.11], [-4.94, -9.15, 34.95], [-5.73, -4.05, 34.95], [-4.94, -5.34, 32.79], [-5.73, -7.87, 32.79], [-4.93, -9.11, 30.57], [-5.74, -4.04, 30.67], [-4.99, -5.42, 28.59], [-5.67, -7.94, 28.3], [-4.87, -9.03, 25.9], [-5.67, -4.25, 26.34], [-11.46, -7.01, 43.02], [-2.25, -1.65, 43.77], [-1.56, -2.78, 41.5], [-2.34, -5.32, 41.38], [-4.93, -1.54, 39.23], [-2.33, -1.53, 39.28], [-1.55, -2.8, 37.11], [-2.34, -5.33, 37.11], [-11.72, -6.61, 34.95], [-2.34, -1.51, 34.95], [-1.55, -2.8, 32.79], [-2.34, -5.33, 32.79], [-11.68, -6.59, 30.66], [-2.39, -1.44, 30.71], [-1.68, -2.62, 28.52], [-2.38, -5.21, 28.57], [-11.49, -6.9, 26.98], [-2.18, -1.55, 26.23], [-8.07, -4.47, 43.02], [-12.42, -9.28, 43.77], [-8.34, -0.24, 41.5], [-9.12, -2.78, 41.38], [-4.93, -9.17, 39.23], [-12.5, -9.15, 39.28], [-8.33, -0.26, 37.11], [-9.12, -2.78, 37.11], [-8.33, -4.07, 34.95], [-12.51, -9.14, 34.95], [-8.33, -0.26, 32.79], [-9.12, -2.78, 32.79], [-8.34, -4.1, 30.67], [-12.49, -9.1, 30.66], [-8.26, -0.2, 28.54], [-9.21, -2.67, 28.62], [-8.11, -4.32, 27.06], [-12.38, -9.2, 26.32]], "largest_force_eV_per_A": 0.048}, "run_times": ["structure search with the learned potential PET-MAD and D3 (216 atoms): 224 s on 16 vCPUs (AMD EPYC).", "r²SCAN+rVV10 potentials and edges of a bulk crystal in our DFT code, 2 runs (2 atoms): 4 s each on 16 vCPUs (AMD EPYC).", "HSE06 band edges of a bulk crystal in our DFT code, 2 runs (2 atoms): 9 to 26 s each on 16 vCPUs (AMD EPYC, Intel Xeon).", "r²SCAN+rVV10 relaxation of a slab in our DFT code, 3 runs (72 to 216 atoms): 35 to 1,031 s each on 16 vCPUs (AMD EPYC, Intel Xeon).", "r²SCAN+rVV10 single point of a slab in our DFT code, 3 runs (72 to 216 atoms): 26 to 356 s each on 16 vCPUs (AMD EPYC)."]}